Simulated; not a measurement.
{"series": "Wet etching by F⁻, with no further water molecules: Si–OSiH₃, with OH or F on the centre", "what_changes": "the number of F groups on the centre", "about": "These values are gathered from the members' own records, and the series may have further members that aren't given here. A pair of members is compared in the methods that have both. The methods disagree on it if two put it in opposite orders, each by more than any stated margin, and it's otherwise too close to tell if one is within that margin. Signs are counted likewise. A percentage is null where the mean size is within the margin. Agreement between methods doesn't show that they're right.", "quantities": [{"quantity": "the free-energy barrier at 25 °C, in kJ/mol, as the largest rise from the separate reactants, their complex or an intermediate", "methods_and_checks": ["Each cluster is a free molecule, whose name gives the bond that breaks after a dash, or as atoms 1 and 2 of its SMILES, and one step's rate isn't a film's etch rate. The functionals' values are def2-TZVPD single points by PySCF 2.15.1, in SMD water unless another continuum is named, on B3LYP-D4's structures, which a learned potential proposed, and with B3LYP-D4's vibrations. Any CCSD(T) is Psi4 1.11's DLPNO, with MP2's correction to the basis limit and ωB97M-V's solvation. The separate reactants are the cluster alone, and the etchant with its waters, each at 1 mol/L but for water, which is pure. Every method's barrier is along the path whose top is the lowest found by ωB97M-V, though it may start from a minimum beside that path, and every method's highest free energy is on that same path, which needn't be the lowest by the other methods. These calculations missed their check against measurements. ωB97M-V's barriers are 13 kJ/mol (17%) off on average for molecules in water, and order 49 of 53 clearly different pairs rightly, but its differences are about as far off as the measured ones are large. Against films' etch rates it's 27 kJ/mol (30%) off for Si, Ge and their compounds, and 44 (54%) too low for metals' oxides. It orders only 24 of 35 clear pairs of films rightly, and wrongly makes nitride faster than silica in dilute HF, and Ge slower than Si in H₂O₂.", "The continuum alone hydrates a small ion too weakly, so with few waters the separate reactants lie too high, by tens of kJ/mol where there are none, and the levels above them are too low. The barrier can still be much higher, with so little water to carry a proton or hydrate the group that leaves."], "members": [{"member": "Si(OH)₃–OSiH₃", "note": "Associative.", "ωB97M-V": 43.7, "PBE0-D3(BJ)": 37.9, "r²SCAN-D4": 38.5, "LC-ωPBE-D3(BJ)": 46.7, "CCSD(T)": 42.2, "ωB97M-V in C-PCM": 40.7}, {"member": "Si(OH)₂F–OSiH₃", "note": "Associative.", "ωB97M-V": 70.4, "PBE0-D3(BJ)": 65.2, "r²SCAN-D4": 64.2, "LC-ωPBE-D3(BJ)": 74.8, "CCSD(T)": 68.3, "ωB97M-V in C-PCM": 67.7}, {"member": "Si(OH)F₂–OSiH₃", "note": "Associative.", "ωB97M-V": 93.3, "PBE0-D3(BJ)": 88.0, "r²SCAN-D4": 85.4, "LC-ωPBE-D3(BJ)": 98.2, "CCSD(T)": 91.3, "ωB97M-V in C-PCM": 94.7}, {"member": "SiF₃–OSiH₃", "note": "Associative. Its record lists a doubt.", "ωB97M-V": 147.7, "PBE0-D3(BJ)": 145.3, "r²SCAN-D4": 142.6, "LC-ωPBE-D3(BJ)": 154.6, "CCSD(T)": 142.3, "ωB97M-V in C-PCM": 166.8}], "agreement": {"margin": 4.0, "all methods": {"on_each_member's_sign": {"agree": 4, "disagree": 0}, "on_each_pair's_order": {"agree": 6, "disagree": 0}}, "PBE0-D3(BJ) against ωB97M-V": {"on_each_member's_sign": {"agree": 4, "disagree": 0}, "on_each_pair's_order": {"agree": 6, "disagree": 0}, "mean_difference": -4.67, "mean_absolute_difference_as_percent_of_the_mean_size": 5.3, "mean_absolute_difference_in_changes_between_members_as_percent_of_their_mean_size": 3.1}, "r²SCAN-D4 against ωB97M-V": {"on_each_member's_sign": {"agree": 4, "disagree": 0}, "on_each_pair's_order": {"agree": 6, "disagree": 0}, "mean_difference": -6.1, "mean_absolute_difference_as_percent_of_the_mean_size": 6.9, "mean_absolute_difference_in_changes_between_members_as_percent_of_their_mean_size": 2.8}, "LC-ωPBE-D3(BJ) against ωB97M-V": {"on_each_member's_sign": {"agree": 4, "disagree": 0}, "on_each_pair's_order": {"agree": 6, "disagree": 0}, "mean_difference": 4.8, "mean_absolute_difference_as_percent_of_the_mean_size": 5.4, "mean_absolute_difference_in_changes_between_members_as_percent_of_their_mean_size": 3.6}, "CCSD(T) against ωB97M-V": {"on_each_member's_sign": {"agree": 4, "disagree": 0}, "on_each_pair's_order": {"agree": 6, "disagree": 0}, "mean_difference": -2.75, "mean_absolute_difference_as_percent_of_the_mean_size": 3.1, "mean_absolute_difference_in_changes_between_members_as_percent_of_their_mean_size": 3.5}, "ωB97M-V in C-PCM against ωB97M-V": {"on_each_member's_sign": {"agree": 4, "disagree": 0}, "on_each_pair's_order": {"agree": 6, "disagree": 0}, "mean_difference": 3.7, "mean_absolute_difference_as_percent_of_the_mean_size": 7.4, "mean_absolute_difference_in_changes_between_members_as_percent_of_their_mean_size": 21.0}}}, {"quantity": "the path's highest free energy above the separate reactants at 25 °C, in kJ/mol", "methods_and_checks": ["Each cluster is a free molecule, whose name gives the bond that breaks after a dash, or as atoms 1 and 2 of its SMILES, and one step's rate isn't a film's etch rate. The functionals' values are def2-TZVPD single points by PySCF 2.15.1, in SMD water unless another continuum is named, on B3LYP-D4's structures, which a learned potential proposed, and with B3LYP-D4's vibrations. Any CCSD(T) is Psi4 1.11's DLPNO, with MP2's correction to the basis limit and ωB97M-V's solvation. The separate reactants are the cluster alone, and the etchant with its waters, each at 1 mol/L but for water, which is pure. Every method's barrier is along the path whose top is the lowest found by ωB97M-V, though it may start from a minimum beside that path, and every method's highest free energy is on that same path, which needn't be the lowest by the other methods. These calculations missed their check against measurements. ωB97M-V's barriers are 13 kJ/mol (17%) off on average for molecules in water, and order 49 of 53 clearly different pairs rightly, but its differences are about as far off as the measured ones are large. Against films' etch rates it's 27 kJ/mol (30%) off for Si, Ge and their compounds, and 44 (54%) too low for metals' oxides. It orders only 24 of 35 clear pairs of films rightly, and wrongly makes nitride faster than silica in dilute HF, and Ge slower than Si in H₂O₂.", "The continuum alone hydrates a small ion too weakly, so with few waters the separate reactants lie too high, by tens of kJ/mol where there are none, and the levels above them are too low. The barrier can still be much higher, with so little water to carry a proton or hydrate the group that leaves."], "members": [{"member": "Si(OH)₃–OSiH₃", "ωB97M-V": -10.6, "PBE0-D3(BJ)": -11.3, "r²SCAN-D4": -22.7, "LC-ωPBE-D3(BJ)": 1.9, "CCSD(T)": -15.2, "ωB97M-V in C-PCM": -8.1}, {"member": "Si(OH)₂F–OSiH₃", "ωB97M-V": -10.1, "PBE0-D3(BJ)": -10.3, "r²SCAN-D4": -23.1, "LC-ωPBE-D3(BJ)": 2.7, "CCSD(T)": -14.0, "ωB97M-V in C-PCM": -8.1}, {"member": "Si(OH)F₂–OSiH₃", "ωB97M-V": -3.1, "PBE0-D3(BJ)": -3.9, "r²SCAN-D4": -17.6, "LC-ωPBE-D3(BJ)": 9.4, "CCSD(T)": -6.1, "ωB97M-V in C-PCM": 0.9}, {"member": "SiF₃–OSiH₃", "ωB97M-V": 33.1, "PBE0-D3(BJ)": 34.8, "r²SCAN-D4": 21.7, "LC-ωPBE-D3(BJ)": 46.6, "CCSD(T)": 28.0, "ωB97M-V in C-PCM": 53.4}], "agreement": {"margin": 4.0, "all methods": {"on_each_member's_sign": {"agree": 1, "disagree": 1, "too_close_to_tell": 2}, "on_each_pair's_order": {"agree": 5, "disagree": 0, "too_close_to_tell": 1}}, "PBE0-D3(BJ) against ωB97M-V": {"on_each_member's_sign": {"agree": 3, "disagree": 0, "too_close_to_tell": 1}, "on_each_pair's_order": {"agree": 5, "disagree": 0, "too_close_to_tell": 1}, "mean_difference": 0.0, "mean_absolute_difference_as_percent_of_the_mean_size": 6.0, "mean_absolute_difference_in_changes_between_members_as_percent_of_their_mean_size": 5.8}, "r²SCAN-D4 against ωB97M-V": {"on_each_member's_sign": {"agree": 3, "disagree": 0, "too_close_to_tell": 1}, "on_each_pair's_order": {"agree": 5, "disagree": 0, "too_close_to_tell": 1}, "mean_difference": -12.8, "mean_absolute_difference_as_percent_of_the_mean_size": 89.6, "mean_absolute_difference_in_changes_between_members_as_percent_of_their_mean_size": 7.4}, "LC-ωPBE-D3(BJ) against ωB97M-V": {"on_each_member's_sign": {"agree": 1, "disagree": 0, "too_close_to_tell": 3}, "on_each_pair's_order": {"agree": 5, "disagree": 0, "too_close_to_tell": 1}, "mean_difference": 12.8, "mean_absolute_difference_as_percent_of_the_mean_size": 90.2, "mean_absolute_difference_in_changes_between_members_as_percent_of_their_mean_size": 2.4}, "CCSD(T) against ωB97M-V": {"on_each_member's_sign": {"agree": 3, "disagree": 0, "too_close_to_tell": 1}, "on_each_pair's_order": {"agree": 5, "disagree": 0, "too_close_to_tell": 1}, "mean_difference": -4.15, "mean_absolute_difference_as_percent_of_the_mean_size": 29.2, "mean_absolute_difference_in_changes_between_members_as_percent_of_their_mean_size": 5.1}, "ωB97M-V in C-PCM against ωB97M-V": {"on_each_member's_sign": {"agree": 3, "disagree": 0, "too_close_to_tell": 1}, "on_each_pair's_order": {"agree": 5, "disagree": 0, "too_close_to_tell": 1}, "mean_difference": 7.2, "mean_absolute_difference_as_percent_of_the_mean_size": 50.6, "mean_absolute_difference_in_changes_between_members_as_percent_of_their_mean_size": 40.8}}}]}